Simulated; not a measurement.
{"formula": "Ba2Sn(OH)8", "space_group": "P2_1/c", "property": "orbital make-up of the electronic states", "method": {"name": "r²SCAN, with Löwdin's projections of the states", "program": "our DFT code", "known_error": "In our tests on 61 crystals, our DFT code and VASP agreed within 0.05 eV on a centre and 1 point on a share nine times in ten, but another choice of orbitals often changes a share by 10 to 60% of itself, and typically moves a centre by 0.1 eV, or by 0.3 for an early metal's d and 0.7 for a metal's p."}, "notes": ["Our DFT code projects the states on free atoms' orbitals, made orthogonal by Löwdin's method, and our own script averages over energy, so counts and shares are approximate.", "A shell's centre is the mean energy of the middle 80% of its filled states, over all its element's atoms, and its marks are the means around their 10% and 90% points. Its count includes its share of the bonds, so a formally empty shell has one too.", "What a shell has below the lowest energy that is counted, as in the 2s bands of N, O and F, is left out, so its count can be short.", "Energies are from the valence-band top, and states are counted down to −12 eV, or −17 for Ba 5p and Sn 5s. A shell may have gaps between its marks, so its centre is a mean and needn't be a level. Weight in a distant band can pull a mark far out, and the centre too.", "The shares of the highest filled and the lowest empty state are means over any states that are degenerate with them. Those within 0.3 eV can differ, since a flatter band nearby can outweigh that state.", "The empty d shell of Ba is projected on for the shares, and not for the counts.", "The d shell of Ba is wide enough to take in part of the neighbours' states, so its weight in the filled states can be too high.", "These states are calculated without spin–orbit coupling, which would split Ba 5p and Sn 5p.", "The remaining notes are on the crystal's structure and ground state.", "The gap in r²SCAN is typically 20 to 30% too narrow, by our tests."], "caution": "Some of these results are doubtful; see the notes after them.", "structure": {"cell": {"a": 6.2, "b": 11.427, "c": 6.462, "beta": 113.88}, "sites": [["Ba", "4e", 0.2751, 0.131, 0.6078], ["Sn", "2a", 0, 0, 0], ["O", "4e", 0.0056, 0.1666, 0.8725], ["O", "4e", 0.1158, 0.5593, 0.2618], ["O", "4e", 0.3448, 0.0313, 0.2314], ["O", "4e", 0.4218, 0.7285, 0.4592], ["H", "4e", 0.1492, 0.6947, 0.7321], ["H", "4e", 0.2309, 0.6238, 0.3343], ["H", "4e", 0.3448, 0.7425, 0.0522], ["H", "4e", 0.4171, 0.0856, 0.1634]], "relaxed_in": "r²SCAN", "starting_structure": "a guess, made by putting other elements into another crystal's structure, and relaxing or resizing it with learned potentials"}, "values": {"filled_shells": {"Ba 5p": {"electrons_per_atom": 5.9, "centre_eV": -9.76, "lower_mark_eV": -9.9, "upper_mark_eV": -8.8}, "Sn 5s": {"electrons_per_atom": 0.7, "centre_eV": -6.5, "lower_mark_eV": -6.9, "upper_mark_eV": -3.4}, "Sn 5p": {"electrons_per_atom": 1.0, "centre_eV": -3.9, "lower_mark_eV": -5.8, "upper_mark_eV": -2.1}, "O 2p": {"electrons_per_atom": 5.1, "centre_eV": -2.02, "lower_mark_eV": -5.5, "upper_mark_eV": -0.2}, "H 1s": {"electrons_per_atom": 0.3, "centre_eV": -4.85, "lower_mark_eV": -6.2, "upper_mark_eV": -3.2}}, "shares_within_0.3_eV_of_the_valence_band_top_percent": {"O 2p": 94, "Ba 5d": 2, "the rest": 3}, "shares_within_0.3_eV_of_the_conduction_band_bottom_percent": {"Sn 5s": 14, "O 2p": 12, "H 1s": 11, "Ba 5d": 2, "the rest": 60}, "shares_of_the_highest_filled_state_percent": {"O 2p": 95, "the rest": 4}, "shares_of_the_lowest_empty_state_percent": {"Sn 5s": 13, "H 1s": 11, "O 2p": 9, "Ba 5d": 1, "the rest": 65}}, "ground_state": {"method": "r²SCAN", "program": "our DFT code", "energy_above_hull_meV_per_atom": 0, "magnetic_order": "none"}, "notes_on_the_results": {"notes": ["The highest energy at which Ba 5p holds most of the states is −9.57 eV, and the next band begins 2.55 eV above that.", "The rest of the states lies in shells that aren't named, such as most elements' outer s, or in no orbital, as between the atoms. At the conduction-band bottom it is so large that the named shells are a poor description. Most metals' empty p shells aren't projected on, so their neighbours' counts and shares take in part of that weight."]}, "run_times": {"this_property": ["Our DFT code, r²SCAN single point with density of states, 2 runs (38 atoms, 75 k-points, 500-point k-mesh for the density of states): 54 to 63 s each on 16 vCPUs.", "Of these, the runs added for the analysis of the shells (methods run: r²SCAN) used 14 vCPU-minutes.", "Of these, the runs added for the analysis of the band edges (methods run: r²SCAN) used 17 vCPU-minutes.", "A calculation may also rest on runs that weren't added for it."]}}